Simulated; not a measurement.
{"formula": "NbIrS4", "space_group": "Pmn2_1", "property": "Seebeck coefficient against doping and temperature", "of": {"carriers": "holes"}, "method": {"name": "Boltzmann equation at a constant relaxation time, on r²SCAN's bands with spin–orbit coupling and without rVV10", "program": "The DFT code and BoltzTraP2 26.3.1", "known_error": "In our tests on 18 doped crystals with gaps under 1 eV in r²SCAN, it missed 76 measured coefficients by 24 μV/K in the median, and nine in ten by under 100. Our checks add no k-points between the lines that a note describes, so a value can occasionally be off by several times what they show, above all where many bands cross near an edge, as in a supercell."}, "notes": ["The undoped values hang on the gap, and the coefficient above all on the assumption that electrons and holes have the same relaxation time.", "Each mass is that of one parabolic band with as many holes and the same conductivity or Seebeck coefficient. Those are of the holes alone, and count the undoped crystal's own among them.", "The values without an axis are for grains of all orientations side by side.", "While one sign of carrier conducts, the coefficient depends on how the relaxation time changes with energy, and not on its length. The second set of values has scattering in proportion to the density of states, which in doped crystals missed measurements by more, nearly always falling short, and sometimes had the wrong sign.", "Doping only moves the Fermi level in the static crystal's bands, which is crude at 10²¹ per cm³. Phonon drag and polarons are left out, and whether the crystal can be so doped or so heated isn't calculated."], "caution": "Some of these results are doubtful; see the notes after them.", "structure": {"cell": {"a": 3.474, "b": 11.287, "c": 11.796}, "sites": [["Ir", "2a", 0, 0.0348, 0], ["Ir", "2a", 0, 0.2421, 0.496], ["Nb", "2a", 0, 0.5507, 1.0029], ["Nb", "2a", 0, 0.7575, 0.4954], ["S", "2a", 0, 0.0583, 0.3949], ["S", "2a", 0, 0.1867, 0.8596], ["S", "2a", 0, 0.3487, 0.1102], ["S", "2a", 0, 0.3921, 0.6385], ["S", "2a", 0, 0.5555, 0.3895], ["S", "2a", 0, 0.7003, 0.8656], ["S", "2a", 0, 0.8513, 0.1004], ["S", "2a", 0, 0.9093, 0.6308]], "relaxed_in": "r²SCAN+rVV10", "starting_structure": "a guess, made by putting other elements into another crystal's structure, and relaxing or resizing it with learned potentials"}, "values": {"net_doping_per_cm3": [1e+18, 1e+19, 1e+20, 1e+21], "seebeck_coefficient_microvolt_per_K": {"300 K": [591, 420, 221, 28], "600 K": [-128, 47, 256, 81], "900 K": [-148, -128, 77, 137]}, "seebeck_coefficient_with_scattering_by_density_of_states_microvolt_per_K": {"300 K": [581, 411, 209, -11], "600 K": [-131, 36, 231, 41], "900 K": [-177, -159, 30, 87]}, "seebeck_coefficient_by_axis_microvolt_per_K": {"a": {"300 K": [568, 428, 229, 44], "600 K": [-277, -124, 261, 115], "900 K": [-233, -218, -12, 177]}, "b": {"300 K": [602, 409, 209, 0], "600 K": [311, 346, 244, 30], "900 K": [223, 229, 230, 63]}, "c": {"300 K": [625, 434, 238, 42], "600 K": [333, 375, 279, 74], "900 K": [240, 249, 265, 110]}}, "conductivity_over_relaxation_time_1e18_per_ohm_m_s": {"300 K": [0.015, 0.15, 1.5, 11], "600 K": [0.31, 0.31, 1.2, 8.3], "900 K": [1.6, 1.5, 1.6, 7.2]}, "conductivity_over_relaxation_time_by_axis_1e18_per_ohm_m_s": {"a": {"300 K": [0.019, 0.18, 1.8, 15], "600 K": [0.7, 0.6, 1.7, 13], "900 K": [3.9, 3.7, 3.1, 13]}, "b": {"300 K": [0.021, 0.2, 2.0, 12], "600 K": [0.18, 0.25, 1.4, 8.0], "900 K": [0.62, 0.66, 1.2, 5.8]}, "c": {"300 K": [0.0054, 0.053, 0.54, 5.3], "600 K": [0.059, 0.084, 0.49, 3.8], "900 K": [0.25, 0.26, 0.48, 2.9]}}, "undoped_seebeck_coefficient_microvolt_per_K": {"300 K": -177, "600 K": -147, "900 K": -151}, "undoped_seebeck_coefficient_with_scattering_by_density_of_states_microvolt_per_K": {"300 K": -175, "600 K": -149, "900 K": -179}, "undoped_seebeck_coefficient_by_axis_microvolt_per_K": {"a": {"300 K": -449, "600 K": -290, "900 K": -234}, "b": {"300 K": 473, "600 K": 304, "900 K": 222}, "c": {"300 K": 410, "600 K": 324, "900 K": 239}}, "undoped_conductivity_over_relaxation_time_1e18_per_ohm_m_s": {"300 K": 0.0039, "600 K": 0.32, "900 K": 1.6}, "undoped_conductivity_over_relaxation_time_by_axis_1e18_per_ohm_m_s": {"a": {"300 K": 0.0082, "600 K": 0.73, "900 K": 3.9}, "b": {"300 K": 0.0027, "600 K": 0.17, "900 K": 0.62}, "c": {"300 K": 0.00076, "600 K": 0.057, "900 K": 0.25}}, "undoped_carriers_of_each_sign_per_cm3": {"300 K": 1.1e+17, "600 K": 9.7e+18, "900 K": 5.4e+19}, "fermi_level_below_the_valence_band_top_eV": {"300 K": [-0.13, -0.07, -0.01, 0.12], "600 K": [-0.19, -0.16, -0.06, 0.1], "900 K": [-0.19, -0.19, -0.13, 0.07]}, "conductivity_mass_in_electron_masses": {"300 K": [1.9, 1.9, 1.9, 2.7], "600 K": [2.4, 2.4, 2.4, 3.4], "900 K": [3.1, 3.1, 3.1, 3.9]}, "seebeck_mass_in_electron_masses": {"300 K": [2.6, 2.6, 2.5, 0.93], "600 K": [1.9, 1.9, 1.9, 1.4], "900 K": [1.9, 1.9, 1.9, 1.9]}, "highest_power_factor_over_relaxation_time_1e10_W_per_m_K2_s": {"300 K": 7.5, "600 K": 10, "900 K": 13}, "doping_at_that_power_factor_per_cm3": {"300 K": 2e+20, "600 K": 3e+20, "900 K": 1e+21}, "seebeck_coefficient_at_that_power_factor_microvolt_per_K": {"300 K": 174, "600 K": 181, "900 K": 137}, "gap_of_these_bands_eV": 0.37}, "ground_state": {"method": "r²SCAN+rVV10", "program": "dft", "energy_above_hull_meV_per_atom": 0, "magnetic_order": "none"}, "notes_on_the_results": {"notes": ["The undoped crystal's own electrons and holes change the coefficient by 10 μV/K or more up to 10¹⁸ per cm³ at 300 K, up to 10²⁰ at 600 K and up to 10²⁰ at 900 K, and the second set's often at heavier doping and lower temperature too. Those values, of which some even have their sign reversed, hang on the gap, and on giving electrons and holes the same relaxation time. r²SCAN usually makes a gap too narrow. HSE06 gives these bands a gap of 0.85 eV.", "The bands have a gap of 0.37 eV, against a gap of 0.38 eV without spin–orbit coupling.", "Within 0.3 eV of their top, the valence bands have maxima at a point near k = (0.04, 0.5, 0.28) (one valley), at the zone-boundary point k = (0, 0.5, 0.5) (one valley, 0.02 eV lower) and at the zone-boundary point k = (0, 0.5, 0) (one valley, 0.29 eV lower). Here k is in the reciprocal axes of the conventional cell. Valleys with a barrier of under 15 meV between them count as one. Where two bands cross, the interpolation can make the crossing look like a valley.", "The sums count the calculated bands' states within 1.2 eV of the band edges, with BoltzTraP2's limit on the Fermi function's argument (fd._FD_XMAX) set to 60. For the second set, our script finds the mean squared velocity at each energy in bins of 0.005 meV, on up to eight randomly shifted k-meshes.", "BoltzTraP2 interpolated the bands from 456 k-points that symmetry leaves distinct, and misses further points near the edges by about 1 meV. The crystal's lattice planes lie up to 11.8 Å apart, so each k-point near a band edge was put on a line of 16 across the zone, at right angles to those planes. As a check, the sums were repeated with lines of half as many, and with a Fourier series that is smoother from one line to the next, each time with other random shifts. That changes the given tables of Seebeck coefficients and conductivities by 3% or less, with a coefficient's size taken as at least 86 μV/K and at most 500.", "The highest power factor is sought among the dopings of 10¹⁷ to 10²¹ per cm³ that give the coefficient the carriers' own sign, and leave the Fermi level within 0.5 eV of the gap. At 900 K it is still rising at one of those limits.", "The remaining notes are on the crystal's structure and ground state.", "Learned potentials relaxed some other structures of this formula and put them higher, and DFT didn't calculate them, so one may still be lower.", "In r²SCAN+rVV10, a gap as narrow as this crystal's is often half the real one, or less."]}, "run_times": {"this_property": ["r²SCAN single point (24 atoms, 24 k-points): 26 s on 4 vCPUs (AMD EPYC).", "r²SCAN single point (24 atoms, 96 k-points): 27 s on 16 vCPUs (AMD EPYC).", "r²SCAN single point with band energies, 2 runs (24 atoms, 48 k-points): 17 s (bands at 12 k-points) and 56 s (bands at 88 k-points) on 16 vCPUs (AMD EPYC).", "r²SCAN+SOC single point with band energies, 3 runs (24 atoms, 40 k-points): from 1.9 min (bands at 81 k-points) to 2.4 min (bands at 66 k-points) on 16 vCPUs (Intel Xeon), summing to 6.5 min.", "r²SCAN+SOC single point with band energies, 2 runs (24 atoms, 40 k-points): 3.4 min (bands at 157 k-points) and 8.5 min (bands at 158 k-points) on 16 vCPUs (Intel Xeon).", "BoltzTraP2, band interpolation and Boltzmann transport, 3 runs (24 atoms, 32 bands): from 21 s (246 irreducible k-points) to 28 s (456 irreducible k-points) on 4 vCPUs (AMD EPYC), summing to 74 s.", "BoltzTraP2, band interpolation and search for valleys (24 atoms, 32 bands, 147 irreducible k-points): 3 s on 4 vCPUs (AMD EPYC).", "Together these used 5.5 vCPU-hours."]}}